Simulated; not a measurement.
{"reaction": "Ni(CH2CHCH2)Cp + AlH(CH3)2 → NiHCp + Al(CH2CHCH2)(CH3)2", "what": "Exchange of ligands in the gas: CH2CHCH2 on Ni changes places with H on the Al of AlH(CH3)2.", "abbreviations": {"Cp": "cyclopentadienyl, C5H5", "CH2CHCH2": "allyl"}, "about": "One reaction of two uncharged molecules in the gas. The first is a precursor for atomic layer or chemical vapour deposition, a fragment of one or the product of its earlier exchanges, and the other a co-reactant, etchant, by-product or radical that it may meet. Such reactions run where doses overlap, and are only analogues of those on a surface. The reaction was listed by rule, so the same pair may react faster in another way, and its molecules may never have been made. Each is taken as a monomer, though some, such as BH3 and many of Al's, dimerise. Formulas show which atoms are joined, and no multiple bonds.", "method": {"program": "PySCF 2.15.1, in Gaussian basis sets with density fitting. Elements beyond Kr have scalar-relativistic core potentials, and lighter ones no relativity.", "search": "The learned potential OrbMol-v2 searched each molecule's shapes, conformers and spins. It sought the path from random guesses with the bonds half made, and by drawing the free molecules together, and followed each saddle down on both sides. Isomers of one complex are taken to interconvert freely.", "structures": "The lowest few forms of each molecule and the lowest path's saddles were relaxed in ωB97X-D3(BJ), in def2-TZVP with def2-SVP on C and H. So were that path's intermediates, and the reactants' complex and the deepest one where the potential binds them by over 34 kJ/mol, in one whole spin. That functional also gave the harmonic vibrations (by finite differences), the dipoles, the Mayer bond orders and the Hirshfeld charges, whose free atoms are spherical, spin-restricted Hartree–Fock ones.", "energies": "Single points on those structures in def2-TZVPD, with no counterpoise correction. ωB97M-V is the main method, and each molecule has the spin that is lowest in it. Open shells are unrestricted, and so is a singlet saddle, pair's complex or molecule with a partly filled d shell, where ωB97X-D3(BJ) finds that lower. Those states were tested for stability only in that functional, from which the others start. The d⁰ molecules of Cr, Ru and Os were tested too, unless a doubt says otherwise, but are taken as open shells only where all four functionals prefer that by 8 kJ/mol or more, since exact exchange favours it. Other singlet molecules are restricted and untested. r²SCAN has no exact exchange, and usually puts barriers too low. Spin–orbit coupling is left out, but for the levels of free O, OH and halogen atoms, which are from separate first-order PBE0 runs in our DFT code.", "CCSD(T)": "On restricted Hartree–Fock orbitals with a frozen core, in def2-TZVPP, plus MP2's change on going to def2-QZVPP. It isn't extrapolated to a complete basis. Transition metals' outer s and p shells, and the d shells of Ga to Br and In to I, are correlated in these valence bases with no counterpoise correction, which overbinds their saddles and complexes (by up to 26 kJ/mol, or 39%, in a few tests in MP2).", "thermal_terms": "Ideal gases at 1 bar, of rigid rotors with unscaled harmonic vibrations, each in one conformer. The entropy of modes under about 100 cm⁻¹ is damped by Grimme's formula. All the methods share these terms.", "rates": "Transition-state theory from the free reactants over each saddle, with Eckart's tunnelling. That is in series with their meeting, as hard spheres 5 Å across, and with the products' parting, by detailed balance with such a meeting (or for a single product, with its falling apart at kT/h). They're forward rates, in the limit of high pressure, with any complex in a steady state. An error of 10 kJ/mol changes one eightfold at 300 °C. The shared entropies' error can be tenfold too, and isn't in the spread."}, "known_errors": ["Against measurements on small molecules, ωB97M-V missed three of our five marks. Its reaction enthalpies are off by 7 kJ/mol on average (8%) in 27 cases with no transition metal, which passed, and by 20 (24%) in 14 with one, which missed. Its 16 rates of abstraction are off threefold on average, which passed. Its 12 other rates are off twentyfold, and their changes between like cases by 106%, which missed. The worst are its only two of transition metals: Ti(NMe2)4 with NH3 is ten million times too slow, for no known reason, and Fe(CO)4 with H2, which changes spin, 20,000 times too fast. Its 20 activation energies are off by 7 kJ/mol (42%), which missed. In that order CCSD(T), which lacks that Ti case, is off by 6%, 16%, elevenfold, eightfold and 21%. Four more cases have no calculated rate. Nearly all the rates are of silanes and germanes, and none is of Mo, W, Ru, Rh or Ir, nor of an exchange between centres, a silylation, an addition to an oxo or a transfer of O.", "In 47 random cases with a rate, most of them small, a separate search from other random starts gave one over ten times higher in 1 (2%), by 300,000 times, and over ten times lower in 2.", "DFT refines only the potential's lowest saddle for a stage, unless that fails. "], "molecules": {"Ni(CH2CHCH2)Cp": {"spin": "singlet", "reacting_bonds": ["Ni–C 1.94 Å, order 0.55; summed over that group's 3 donor atoms, 1.96"], "charges_e": ["Ni +0.10"], "dipole_D": 0.98, "symmetry_number": 1}, "AlH(CH3)2": {"spin": "singlet", "reacting_bonds": ["Al–H 1.59 Å, order 0.94"], "charges_e": ["Al +0.55"], "dipole_D": 0.75, "symmetry_number": 2}, "NiHCp": {"spin": "triplet", "other_spins_over_it_kJ_mol": {"singlet, as one determinant that mixes spins (⟨S²⟩ is 0.81 in ωB97M-V), so the pure spin's gap can be twice this": {"ωB97M-V": 37.1, "PW6B95-D3(BJ)": 34.8, "PBE0-D3(BJ)": 36.5, "r²SCAN-D4": 28.4}}, "reacting_bonds": ["Ni–H 1.54 Å, order 0.97"], "charges_e": ["Ni +0.21"], "dipole_D": 1.99, "symmetry_number": 1}, "Al(CH2CHCH2)(CH3)2": {"spin": "singlet", "reacting_bonds": ["Al–C 2.00 Å, order 0.89; summed over that group's 3 donor atoms, 1.48"], "charges_e": ["Al +0.49"], "dipole_D": 0.7, "symmetry_number": 1}}, "reaction_enthalpy_at_298_K_kJ_mol": {"ωB97M-V": 75.6, "PW6B95-D3(BJ)": 76.4, "PBE0-D3(BJ)": 73.1, "r²SCAN-D4": 114.0, "CCSD(T)": 151.3, "range": "78.2 kJ/mol, 80% of their mean size", "signs": "agree"}, "of_which_zero_point_kJ_mol": -3.5, "reaction_entropy_at_298_K_J_mol_K": 34.1, "ωB97M-V_reaction_free_energy_at_1_bar_kJ_mol": {"100 °C": 62.6, "200 °C": 58.7, "300 °C": 54.7, "400 °C": 50.6}, "paths": [{"whole_spin": "singlet", "tries": 96, "path": "The lowest found. A lower one may exist.", "stages": [{"saddle_between": "the reactants' complex and an intermediate with both the old and the new bonds, by descents in DFT", "imaginary_mode_cm-1": "263i", "enthalpy_over_the_free_reactants_at_298_K_kJ_mol": {"ωB97M-V": 5.7, "PW6B95-D3(BJ)": -0.6, "PBE0-D3(BJ)": -2.9, "r²SCAN-D4": 2.6, "range": "8.6 kJ/mol, of values near zero", "signs": "differ"}, "of_which_zero_point_kJ_mol": 3.1, "entropy_at_298_K_J_mol_K": -179.1, "parting": ["Ni–C 1.96 Å, order 0.49; summed over that group's 3 donor atoms, 1.79", "Al–H 1.62 Å, order 0.79"], "forming": ["Ni–H 2.20 Å, order 0.14", "Al–C 2.43 Å, order 0.31"], "other_bonds_between_the_two": ["Ni–Al 2.67 Å, order 0.22"], "charge_on_the_first_reactants_atoms_e": 0.19, "spin_on_them": 0.02, "structure_Å": "Ni 0.00 0.00 0.00; C -2.07 0.02 0.33; H -2.22 -1.02 0.65; H -2.74 0.40 -0.43; C -1.33 0.91 1.12; H -1.37 1.98 0.90; C -0.30 0.39 1.99; H -0.65 -0.37 2.71; H 0.37 1.11 2.45; C 2.02 0.35 -0.61; H 2.87 0.13 0.03; C 1.41 -0.56 -1.52; H 1.66 -1.61 -1.64; C 0.31 0.11 -2.10; H -0.39 -0.31 -2.82; C 0.37 1.51 -1.70; H -0.33 2.28 -2.01; C 1.42 1.65 -0.80; H 1.69 2.56 -0.26; Al 0.60 -1.87 1.80; C 2.52 -1.69 2.16; H 3.14 -1.89 1.27; H 2.84 -2.39 2.94; H 2.79 -0.68 2.52; C -0.49 -2.73 3.21; H -0.25 -3.81 3.24; H -0.28 -2.34 4.22; H -1.58 -2.65 3.05; H 0.03 -2.17 0.32"}, {"no_barrier": "On the potential the free products can fall together into an intermediate with both the old and the new bonds with no barrier. ωB97X-D3(BJ) single points at 17 places on that approach, from +45 to -190 kJ/mol over those molecules in their lowest spins, show none over 4 kJ/mol, though one between two of them wouldn't show, and that functional and basis tend to bind more than ωB97M-V does."}], "lowest_complexes_found": [{"what": "the reactants' complex", "enthalpy_over_the_free_reactants_at_298_K_kJ_mol": {"ωB97M-V": -76.6, "PW6B95-D3(BJ)": -76.9, "PBE0-D3(BJ)": -86.2, "r²SCAN-D4": -82.1, "range": "9.6 kJ/mol, 12% of their mean size", "signs": "agree"}, "entropy_at_298_K_J_mol_K": -182.4, "parting": ["Ni–C 1.99 Å, order 0.76; summed over that group's 3 donor atoms, 1.93", "Al–H 1.74 Å, order 0.45"], "forming": ["Ni–H 1.54 Å, order 0.53", "Al–C 3.64 Å, order 0.00"], "other_bonds_between_the_two": ["Ni–Al 2.55 Å, order 0.26", "C–Al 2.13 Å, order 0.55"], "charge_on_the_first_reactants_atoms_e": 0.1}, {"what": "an intermediate with both the old and the new bonds", "enthalpy_over_the_free_reactants_at_298_K_kJ_mol": {"ωB97M-V": -81.3, "PW6B95-D3(BJ)": -81.3, "PBE0-D3(BJ)": -89.3, "r²SCAN-D4": -92.0, "range": "10.7 kJ/mol, 12% of their mean size", "signs": "agree"}, "entropy_at_298_K_J_mol_K": -186.8, "parting": ["Ni–C 2.03 Å, order 0.64; summed over that group's 3 donor atoms, 1.15", "Al–H 1.83 Å, order 0.34"], "forming": ["Ni–H 1.50 Å, order 0.65", "Al–C 2.02 Å, order 0.81; summed over that group's 3 donor atoms, 0.88"], "other_bonds_between_the_two": ["Ni–Al 2.67 Å, order 0.25"], "charge_on_the_first_reactants_atoms_e": 0.1}]}, {"whole_spin": "triplet", "tries": 88, "path": "The lowest found. A lower one may exist.", "stages": [{"no_barrier": "On the potential the free reactants can fall together into an intermediate with both the old and the new bonds with no barrier. ωB97X-D3(BJ) single points at 26 places on that approach, from +75 to -63 kJ/mol over those molecules in their lowest spins, show none over 4 kJ/mol, though one between two of them wouldn't show, and that functional and basis tend to bind more than ωB97M-V does."}, {"no_barrier": "On the potential the free products can fall together into an intermediate with both the old and the new bonds with no barrier. ωB97X-D3(BJ) single points at 18 places on that approach, from -21 to -160 kJ/mol over those molecules in their lowest spins, show none over 4 kJ/mol, though one between two of them wouldn't show, and that functional and basis tend to bind more than ωB97M-V does."}]}], "rates": {"whole_spin": "triplet", "no_saddle": "The methods enter only by the reaction's free energy, so their agreement says nothing of the rate's error.", "°C": [100, 200, 300, 400], "log10_rate_constant_cm3_per_molecule_and_s": {"ωB97M-V": [-18.3, -16.0, -14.4, -13.3], "PW6B95-D3(BJ)": [-18.4, -16.0, -14.5, -13.4], "PBE0-D3(BJ)": [-17.9, -15.7, -14.2, -13.1], "r²SCAN-D4": [-23.7, -20.2, -17.9, -16.3], "CCSD(T)": [-28.9, -24.3, -21.3, -19.2], "range": [11.0, 8.6, 7.1, 6.1]}, "ωB97M-V_log10_chance_per_collision": [-8.8, -6.5, -5.0, -4.0], "ωB97M-V_limited_at_300_°C_by": "the products' parting, so this is only a ceiling, and the need to line up can make the real rate far lower"}, "doubts": ["Some of these results are doubtful; see the notes after them."], "notes_on_the_results": {"doubts": ["CCSD(T) is unsure for Ni(CH2CHCH2)Cp, whose T1 diagnostic is 0.048.", "CCSD(T) is unsure for NiHCp, whose T1 diagnostic is 0.051.", "The singlet saddle mixes spins (⟨S²⟩ is 0.27 in ωB97M-V, for 0), so one determinant describes it poorly, and nothing was projected out.", "The rate is the triplet path's, which the reactants in their lowest spins can reach only by a change of spin. That crossing wasn't calculated, and can make it far slower.", "The singlet path, which the reactants enter with no crossing, gives a log10 rate constant of -15.9 at 300 °C in ωB97M-V, which is what would remain if they never crossed on the way in."]}, "run_times": ["search over shapes, conformers and spins, with the learned potential OrbMol-v2, 4 runs (10 to 19 atoms): 15 to 191 s each on 4 vCPUs (AMD EPYC).", "ωB97X-D3(BJ) relaxations and vibrations, and single points in four functionals, in PySCF, 3 runs (12 to 19 atoms): 401 to 1,217 s each on 8 vCPUs (AMD EPYC, Intel Xeon).", "ωB97X-D3(BJ) relaxations and vibrations, and single points in four functionals, in PySCF (10 atoms): 106 s on 4 vCPUs (AMD EPYC).", "search for a reaction's path, with the learned potential OrbMol-v2, 2 runs (29 atoms): 1,103 to 1,641 s each on 16 vCPUs (AMD EPYC).", "ωB97X-D3(BJ) saddle search and vibrations, and single points in four functionals, in PySCF (29 atoms): 15,967 s on 16 vCPUs (AMD EPYC).", "ωB97X-D3(BJ) single points along a path, in PySCF, 3 runs (29 atoms): 1,648 to 3,650 s each on 16 vCPUs (AMD EPYC).", "ωB97X-D3(BJ) relaxation of a complex, its vibrations, and single points in four functionals, in PySCF, 2 runs (29 atoms): 3,007 to 3,484 s each on 16 vCPUs (AMD EPYC).", "CCSD(T) in a triple-zeta basis, and MP2 in that and a quadruple-zeta one, in PySCF (19 atoms): 6,221 s on 32 vCPUs (AMD EPYC).", "CCSD(T) in a triple-zeta basis, and MP2 in that and a quadruple-zeta one, in PySCF (10 atoms): 158 s on 4 vCPUs (AMD EPYC).", "CCSD(T) in a triple-zeta basis, and MP2 in that and a quadruple-zeta one, in PySCF, 2 runs (12 to 17 atoms): 924 to 10,033 s each on 16 vCPUs (AMD EPYC)."]}